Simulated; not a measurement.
{"material": "amorphous Sb₁₈Si₁₁S₇₁", "family": "chalcogenide glasses", "design": {"Ge": 0, "As": 0, "Sb": 18, "Si": 11, "Ga": 0, "chalcogens": {"S": 100}}, "nominal_atomic_percent": {"Sb": 18, "Si": 11, "S": 71.0}, "method": "One small cell of this glass. Two learned potentials were used, both NEPs fitted to r²SCAN-D3. The second is the first, fitted further with 1,739 structures of Sb with S, Se or Te. The second quenched this cell from the melt, at the density of its own larger glasses. The first's quench, which is also among the runs, only gave the glass's own record its density. r²SCAN-D3 in the DFT code relaxed the atoms without spin, with the volume held, and HSE06 was run on the result. A gap lies between a cell's highest filled and lowest empty levels at Γ. The gap without tail states leaves about four orbitals per hundred atoms out of each band. The formation energy is from the elements' crystals, with no correction. The quench is many orders of magnitude faster than any real melt's, and the glass has no hydrogen or pores, so a deposited film may be denser or lighter. This composition may crystallise or unmix when it is really melted. The potentials' structures are approximate, which can leave the gaps a little too narrow, and the second's haven't been compared with measurements. No glass with Sb and without Ge was compared with measurements.", "check_against_measurements": "None of these values has been checked against measurements.", "atoms_in_the_cell": {"S": 56, "Sb": 14, "Si": 9}, "shows_crystalline_order": false, "formation_energy_ev_per_atom": -0.292, "r2scan_gap_ev": null, "r2scan_gap_without_tail_states_ev": 2.368, "hse06_gap_ev": null, "hse06_gap_without_tail_states_ev": 2.991, "relaxation": {"converged": true, "largest_force_left_ev_per_angstrom": 0.049}, "structure_from_the_learned_potential": {"cubic_cell_side_angstrom": 13.092, "positions_angstrom": {"S": [[4.934, 4.975, 10.876], [10.572, 0.821, 5.678], [6.546, 5.523, 2.816], [9.039, 3.05, 8.496], [8.896, 11.438, 9.023], [3.467, 0.227, 1.99], [7.257, 1.396, 6.193], [1.215, 8.792, 11.348], [1.65, 10.199, 2.452], [8.72, 7.345, 7.692], [11.486, 2.651, 3.164], [2.52, 10.463, 5.939], [10.902, 8.169, 10.881], [5.571, 8.161, 7.054], [1.11, 11.258, 7.157], [9.898, 10.894, 3.95], [0.638, 6.515, 8.997], [3.957, 7.877, 3.803], [7.852, 10.712, 7.379], [9.285, 4.265, 5.248], [8.14, 2.012, 2.682], [11.166, 5.057, 12.897], [3.544, 4.393, 3.496], [0.274, 12.839, 3.681], [6.66, 12.312, 3.62], [11.966, 10.72, 13.079], [11.992, 6.625, 7.992], [9.76, 7.185, 3.313], [6.942, 4.782, 10.641], [12.408, 8.716, 5.341], [5.468, 3.063, 0.455], [2.497, 0.399, 9.318], [12.435, 3.567, 6.488], [4.591, 4.776, 12.903], [10.17, 12.376, 2.547], [6.263, 4.613, 6.91], [0.519, 0.536, 12.26], [1.417, 8.406, 9.332], [8.399, 1.569, 11.666], [3.567, 0.751, 5.957], [5.194, 11.069, 4.277], [5.833, 12.254, 10.549], [12.213, 2.961, 10.106], [8.36, 11.113, 12.411], [1.866, 6.191, 5.943], [11.805, 1.166, 9.237], [6.798, 8.909, 10.209], [0.947, 6.441, 2.556], [2.549, 2.343, 9.997], [2.163, 3.063, 4.268], [1.187, 3.839, 12.716], [4.445, 9.744, 0.838], [8.154, 7.108, 13.045], [12.315, 11.17, 9.792], [13.01, 5.288, 12.044], [2.17, 7.073, 0.995]], "Sb": [[11.443, 9.055, 3.193], [1.426, 1.569, 2.397], [2.652, 11.456, 0.601], [1.357, 0.633, 7.065], [6.114, 1.644, 4.01], [12.55, 6.089, 5.53], [10.578, 7.457, 0.11], [4.533, 11.717, 6.57], [6.828, 13.034, 12.707], [7.553, 7.727, 2.256], [7.687, 3.995, 1.253], [7.163, 6.674, 5.898], [7.053, 2.431, 9.789], [11.451, 12.744, 11.455]], "Si": [[7.479, 10.896, 10.502], [0.801, 2.347, 11.244], [11.418, 0.569, 3.722], [7.246, 8.814, 8.164], [7.97, 3.354, 6.675], [12.35, 9.691, 11.296], [10.926, 2.892, 5.239], [2.551, 6.272, 3.964], [3.081, 8.684, 2.053]]}}, "structure_relaxed_by_dft": {"cubic_cell_side_angstrom": 13.092, "positions_angstrom": {"S": [[4.696, 4.764, 11.108], [10.882, 0.472, 5.621], [6.908, 5.684, 2.867], [9.078, 3.231, 8.874], [8.237, 12.008, 9.224], [3.574, 0.313, 1.421], [7.509, 1.509, 6.351], [1.245, 8.884, 10.907], [1.678, 10.339, 2.189], [8.683, 7.714, 8.244], [11.774, 2.648, 3.334], [2.132, 10.623, 5.872], [10.991, 7.636, 10.687], [5.813, 8.383, 6.65], [0.76, 11.084, 7.265], [10.069, 10.899, 3.664], [1.111, 6.268, 8.821], [3.957, 7.899, 3.367], [7.583, 11.093, 7.477], [9.95, 4.08, 5.726], [8.288, 2.178, 2.719], [10.821, 4.738, 12.601], [3.737, 4.55, 3.161], [0.721, 13.006, 3.704], [6.529, 12.497, 3.942], [11.912, 10.32, 12.775], [12.357, 6.158, 7.97], [10.062, 7.159, 3.142], [6.702, 4.949, 10.7], [12.206, 8.671, 5.49], [5.586, 3.102, 0.715], [2.044, 12.951, 9.69], [0.109, 2.873, 6.63], [4.537, 4.75, 0.067], [10.559, 12.419, 2.345], [6.685, 4.779, 6.699], [13.023, 0.43, 12.612], [1.623, 8.257, 8.971], [8.396, 1.691, 11.921], [2.953, 0.945, 6.433], [4.624, 11.843, 4.291], [5.337, 12.602, 11.247], [12.161, 2.69, 10.028], [8.056, 11.13, 12.511], [2.079, 6.264, 5.765], [11.766, 0.868, 9.166], [6.117, 9.359, 10.073], [0.879, 6.547, 2.439], [2.489, 1.699, 10.558], [2.795, 2.943, 4.06], [0.947, 3.839, 12.624], [4.375, 9.699, 0.366], [8.356, 7.446, 12.985], [11.7, 10.747, 9.446], [12.658, 5.063, 11.686], [1.91, 7.148, 0.721]], "Sb": [[11.696, 9.061, 3.131], [1.65, 1.682, 2.218], [2.594, 11.5, 0.181], [0.85, 0.503, 7.589], [6.338, 1.88, 4.176], [12.732, 6.268, 5.505], [10.781, 7.164, 0.016], [4.116, 11.869, 6.723], [6.848, 0.152, 0.029], [7.872, 7.85, 2.253], [7.829, 4.088, 1.235], [7.751, 6.927, 6.097], [7.032, 2.577, 10.06], [11.168, 12.291, 11.311]], "Si": [[6.898, 11.227, 10.735], [0.582, 2.069, 11.453], [11.784, 0.53, 3.672], [7.099, 9.117, 8.18], [8.287, 3.39, 6.914], [12.22, 9.335, 10.927], [11.457, 2.529, 5.494], [2.605, 6.278, 3.723], [2.994, 8.774, 1.664]]}}, "notes_on_the_results": {"why_null": "Values of r2scan_gap_ev and hse06_gap_ev that aren't known to be sound are left out."}, "run_times": ["the first learned potential's quench at 0.5 K/ps in LAMMPS, 4 melts to a run, 4 runs (400 atoms): 5,468 to 6,046 s each on 4 vCPUs (AMD EPYC).", "the second learned potential's quench at 0.5 K/ps in LAMMPS, 16 melts to a run: 6,981 s on 16 vCPUs (AMD EPYC).", "the second learned potential's quench of small cells in LAMMPS, 6 cells to a run: 140 s on 8 vCPUs (AMD EPYC).", "r²SCAN-D3 relaxation of the atoms in the DFT code, 6 cells to a run: 800 s on 16 vCPUs (Intel Xeon).", "HSE06 single point, 6 cells to a run: 104 s on 16 vCPUs (Intel Xeon).", "r²SCAN-D3 single point, 6 cells to a run: 271 s on 16 vCPUs (Intel Xeon)."]}